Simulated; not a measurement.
{"title": "Ir dissolved in Ti₂AlC", "series": ["Guests in Ti₂AlC, between the sites", "Guests in Ti₂AlC, on the Al site", "Guests in Ti₂AlC, on the C site", "Guests in Ti₂AlC, on the Ti site", "Ir in conducting carbides, between the sites", "Ir in conducting carbides, on a metal's site", "Ir in conducting carbides, on a non-metal's site"], "method": "Plane-wave PAW DFT in our DFT code, in a neutral periodic cell of the ideal crystal, of fixed size, at 0 K, with no zero-point energy or spin–orbit coupling. The learned potential PET-OMat-S 1.0 proposed starting structures, and gives none of the values. r²SCAN relaxed them with quicker settings: a 2×2×2 k-mesh, a smearing of 0.2 eV, coarser grids, larger cores for a host's late metals, and plane waves that fade out around 390 eV. r²SCAN's energies are single points at those structures, on a 6×6×5 mesh (interpolated from a coarser one) with that cutoff at 570 eV and a search for lower electronic and magnetic states, and are extrapolated from a smearing of 0.1 eV to none. PBEsol, RPBE and optB86b-vdW gave single points on the coarse mesh, with spin only where r²SCAN has moments and with those structures stretched to each one's own lattice, and take r²SCAN's correction for the mesh.", "definitions": "A solution energy is that of putting one guest atom in the crystal, and is positive where that costs energy. The guest comes from face-centred cubic Ir. A removed host atom joins its own pure element (hexagonal close-packed Ti; face-centred cubic Al; diamond), so energies for different sites aren't for one equilibrium. A relaxation volume is by how much the defect would swell the crystal at a fixed shape (which the bulk modulus also assumes), from the cell's pressure. The strain energy is roughly what that swelling would take off the solution energy, and hasn't been taken off.", "known_errors": "These solution energies haven't been checked against measurements. In tests, a final mesh 1.6 times as dense moved 9 solution energies by 0.03 eV on average (0.9% of their size, and 0.06 eV at most). Cells of twice the size moved 15 solution energies by 0.05 eV on average (1.4% of their size, and 0.19 eV at most). VASP in our DFT code's place moved 9 solution energies by 0.01 eV on average (0.3% of their size, and 0.03 eV at most).", "host": {"name": "Ti₂AlC", "structure": "layered MAX phase", "space_group": "P6_3/mmc (194)", "r²SCAN lattice constants, Å": [3.055, 3.055, 13.717], "r²SCAN bulk modulus, GPa": 147, "supercell": "128 sites, at least 12.22 Å from their images", "formation energy, eV per atom": {"r²SCAN": -0.83, "PBEsol": -0.77, "RPBE": -0.74, "optB86b-vdW": -0.77}, "r²SCAN mean Bader charges, e": {"Ti": 1.45, "Al": -0.82, "C": -2.07}}, "sites": {"on the Ti site": {"solution energy, eV": {"against pure Ti": {"r²SCAN": 1.26, "PBEsol": 1.11, "RPBE": 1.17, "optB86b-vdW": 1.15}}, "agreement": "r²SCAN, PBEsol, RPBE and optB86b-vdW put it from 1.11 to 1.26 eV, a spread of 12% of r²SCAN's value.", "in r²SCAN": {"guest's nearest atoms' distances, Å": {"C": [2.17, 2.17, 2.17], "Al": [2.75, 2.75, 2.75]}, "guest's Bader charge, e": -1.39, "guest's Bader volume, Å³": 23.9, "guest's moment, μB": 0.0, "relaxation volume, Å³": -7.2, "those distances in the perfect crystal, Å": {"C": [2.1, 2.1, 2.1]}, "guest's distance from the site, Å": 0.09, "largest move of a host atom, Å": 0.07, "strain energy of the fixed cell, eV": 0.01, "atoms around the guest (x y z from it, Å)": "C -1.53 -0.88 1.25; C 1.53 -0.89 1.25; C 0.00 1.77 1.25; Al -1.47 0.85 -2.16; Al 1.47 0.85 -2.16; Al 0.00 -1.70 -2.16; Ti -1.52 0.88 2.38; Ti 0.00 -1.75 2.38; Ti 1.52 0.88 2.38; Ti -1.52 -2.64 0.08; Ti -3.05 0.00 0.08; Ti 1.53 -2.64 0.08; Ti -1.52 2.64 0.08; Ti 3.05 0.00 0.08; Ti 1.52 2.64 0.08"}}, "on the Al site": {"solution energy, eV": {"against pure Al": {"r²SCAN": 0.45, "PBEsol": 0.62, "RPBE": 0.49, "optB86b-vdW": 0.52}}, "agreement": "r²SCAN, PBEsol, RPBE and optB86b-vdW put it from 0.45 to 0.62 eV, a spread of 38% of r²SCAN's value.", "in r²SCAN": {"guest's nearest atoms' distances, Å": {"Ti": [2.84, 2.84, 2.85, 2.85, 2.85, 2.85], "Al": [2.95, 2.95, 2.95, 2.96, 2.97, 2.97]}, "guest's Bader charge, e": -2.6, "guest's Bader volume, Å³": 30.3, "guest's moment, μB": 0.0, "relaxation volume, Å³": -4.8, "those distances in the perfect crystal, Å": {"Ti": [2.89, 2.89, 2.89, 2.89, 2.89, 2.89], "Al": [3.05, 3.05, 3.05, 3.05, 3.05, 3.05]}, "guest's distance from the site, Å": 0.01, "largest move of a host atom, Å": 0.11, "strain energy of the fixed cell, eV": 0.01, "atoms around the guest (x y z from it, Å)": "Ti 0.00 1.71 2.26; Ti 0.00 1.71 -2.27; Ti -1.49 -0.87 2.26; Ti 1.50 -0.87 2.26; Ti -1.49 -0.87 -2.27; Ti 1.50 -0.87 -2.27; Al -1.51 2.53 0.00; Al 1.51 2.53 0.00; Al -2.95 0.02 0.00; Al 2.96 0.02 0.00; Al -1.45 -2.59 0.00; Al 1.45 -2.59 0.00"}}, "on the C site": {"solution energy, eV": {"against pure C": {"r²SCAN": 5.15, "PBEsol": 5.09, "RPBE": 4.73, "optB86b-vdW": 4.98}}, "agreement": "r²SCAN, PBEsol, RPBE and optB86b-vdW put it from 4.73 to 5.15 eV, a spread of 8% of r²SCAN's value.", "in r²SCAN": {"guest's nearest atoms' distances, Å": {"Ti": [2.26, 2.26, 2.27], "Al": [2.74, 2.75, 2.75]}, "guest's Bader charge, e": -2.82, "guest's Bader volume, Å³": 27.5, "guest's moment, μB": 0.0, "relaxation volume, Å³": 20.5, "those distances in the perfect crystal, Å": {"Ti": [2.1, 2.1, 2.1, 2.1, 2.1, 2.1]}, "guest's distance from the site, Å": 1.32, "largest move of a host atom, Å": 0.51, "strain energy of the fixed cell, eV": 0.11, "atoms around the guest (x y z from it, Å)": "Ti -1.96 1.12 0.07; Ti 1.96 1.12 0.07; Ti 0.00 -2.26 0.07; Al 0.00 1.74 -2.12; Al -1.51 -0.88 -2.12; Al 1.51 -0.88 -2.12; Ti 0.00 1.73 2.37; Ti -1.51 -0.88 2.37; Ti 1.51 -0.88 2.37; C -1.56 2.68 1.34; C 1.56 2.67 1.34; C -3.11 0.00 1.34; C 3.11 0.00 1.34; C -1.54 -2.70 1.34; C 1.55 -2.70 1.34"}}, "added, as an interstitial": {"solution energy, eV": {"r²SCAN": -0.44, "PBEsol": -0.17, "RPBE": -0.25, "optB86b-vdW": -0.29}, "agreement": "r²SCAN, PBEsol, RPBE and optB86b-vdW put it from -0.44 to -0.17 eV, a spread of 61% of r²SCAN's value.", "in r²SCAN": {"form": "The guest lies off the sites, 1.09 Å from the nearest. Empty or shared site: Al (1.1 Å from the guest). An atom of Al lies off the sites, 2.34 Å from the guest.", "guest's nearest atoms' distances, Å": {"Al": [2.34, 2.41, 2.52, 2.84], "Ti": [2.62, 2.62, 2.88, 2.88]}, "guest's moment, μB": 0.0, "relaxation volume, Å³": 9.3, "atoms around the guest (x y z from it, Å)": "Al 1.51 -1.79 0.00; Al -1.47 1.91 0.00; Al 1.85 1.71 0.00; Ti -1.28 -0.16 2.28; Ti -1.29 -0.16 -2.28; Al -2.65 -1.03 0.00; Ti 1.78 -0.16 -2.26; Ti 1.79 -0.16 2.26; Ti 0.23 2.44 -2.26; Ti 0.24 2.44 2.26", "strain energy of the fixed cell, eV": 0.02}}}, "run_times": ["r²SCAN relaxation of the perfect supercell, in our DFT code (128 atoms): 74 s on 16 vCPUs (AMD EPYC).", "r²SCAN single points at the full cutoff, on the fine mesh with a search for lower electronic states, and on the coarse mesh, in our DFT code, 9 runs (128 to 129 atoms): 42 to 151 s each on one H100.", "single points in PBEsol, RPBE, optB86b-vdW, in our DFT code, 5 runs (128 to 129 atoms): 12 to 35 s each on one H100.", "relaxations of a reference crystal or molecule in each functional, in our DFT code, 10 runs (1 to 8 atoms): 6 to 54 s each on 8 vCPUs (AMD EPYC).", "a search for single sites' forms with the learned potential PET-OMat-S 1.0, which only proposes structures, 3 runs (128 atoms): 69 to 260 s each on 4 vCPUs (AMD EPYC).", "r²SCAN relaxations of one site, in our DFT code, 3 runs (128 atoms): 254 to 716 s each on 8 vCPUs (AMD EPYC 9755).", "a search for forms and paths with the learned potential PET-OMat-S 1.0, which only proposes structures (129 atoms): 1,048 s on 8 vCPUs (Intel Xeon).", "a stretch of the search for the lowest path, which is many r²SCAN relaxations and elastic bands, in our DFT code (129 atoms): 285 s on one H100."]}